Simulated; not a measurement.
{"series": "Ordered monolayers: R = ethyl; bare NiAl(110); 4.33 molecules per nm²", "what_changes": "the head", "about": "These values are gathered from the members' own records, and the series may have further members that aren't given here. A pair of members is compared in the methods that have both. The methods disagree on it if two put it in opposite orders, each by more than any stated margin, and it's otherwise too close to tell if one is within that margin. Signs are counted likewise. A percentage is null where the mean size is within the margin. Agreement between methods doesn't show that they're right.", "quantities": [{"quantity": "the energy of the equation, per molecule, in eV", "methods_and_checks": ["Plane-wave PAW DFT in VASP 6.6.1, at 0 K with no vibrations. rev-vdW-DF2 relaxed the structures, and r²SCAN+rVV10, optB88-vdW and BEEF-vdW are single points on those. These calculations missed our marks against measured monolayers, as their changes of work function are off by 69 to 87%, mostly too negative, and their energies are unchecked. A second, harder search of 55 random layers found a packing over 0.1 eV lower for 3 of them, by up to 0.3 eV (16%). It moved their changes of work function, which depend strongly on the packing, by about 0.14 eV (12%) on average, and by up to 1.6 eV."], "members": [{"member": "R–COOH → RCOO* + ½ H₂", "rev-vdW-DF2": -1.63, "r²SCAN+rVV10": -1.61, "optB88-vdW": -1.85, "BEEF-vdW": -1.47}, {"member": "R–PO(OH)₂ → RPO₃H* + ½ H₂", "rev-vdW-DF2": -2.43, "r²SCAN+rVV10": -2.47, "optB88-vdW": -2.68, "BEEF-vdW": -2.14}, {"member": "R–SH → RS* + ½ H₂", "rev-vdW-DF2": -1.23, "r²SCAN+rVV10": -1.3, "optB88-vdW": -1.26, "BEEF-vdW": -0.88}], "agreement": {"margin": 0.1, "all methods": {"on_each_member's_sign": {"agree": 3, "disagree": 0}, "on_each_pair's_order": {"agree": 3, "disagree": 0}}, "r²SCAN+rVV10 against rev-vdW-DF2": {"on_each_member's_sign": {"agree": 3, "disagree": 0}, "on_each_pair's_order": {"agree": 3, "disagree": 0}, "mean_difference": -0.03, "mean_absolute_difference_as_percent_of_the_mean_size": 2.5, "mean_absolute_difference_in_changes_between_members_as_percent_of_their_mean_size": 7.5}, "optB88-vdW against rev-vdW-DF2": {"on_each_member's_sign": {"agree": 3, "disagree": 0}, "on_each_pair's_order": {"agree": 3, "disagree": 0}, "mean_difference": -0.167, "mean_absolute_difference_as_percent_of_the_mean_size": 9.5, "mean_absolute_difference_in_changes_between_members_as_percent_of_their_mean_size": 18.3}, "BEEF-vdW against rev-vdW-DF2": {"on_each_member's_sign": {"agree": 3, "disagree": 0}, "on_each_pair's_order": {"agree": 3, "disagree": 0}, "mean_difference": 0.267, "mean_absolute_difference_as_percent_of_the_mean_size": 15.1, "mean_absolute_difference_in_changes_between_members_as_percent_of_their_mean_size": 15.8}}}, {"quantity": "the change of work function, in eV", "methods_and_checks": ["Plane-wave PAW DFT in VASP 6.6.1, at 0 K with no vibrations. rev-vdW-DF2 relaxed the structures, and r²SCAN+rVV10, optB88-vdW and BEEF-vdW are single points on those. These calculations missed our marks against measured monolayers, as their changes of work function are off by 69 to 87%, mostly too negative, and their energies are unchecked. A second, harder search of 55 random layers found a packing over 0.1 eV lower for 3 of them, by up to 0.3 eV (16%). It moved their changes of work function, which depend strongly on the packing, by about 0.14 eV (12%) on average, and by up to 1.6 eV."], "members": [{"member": "R–COOH → RCOO* + ½ H₂", "rev-vdW-DF2": -1.91, "r²SCAN+rVV10": -2.07, "optB88-vdW": -1.89, "BEEF-vdW": -1.83}, {"member": "R–PO(OH)₂ → RPO₃H* + ½ H₂", "rev-vdW-DF2": -1.96, "r²SCAN+rVV10": -2.07, "optB88-vdW": -1.94, "BEEF-vdW": -1.9}, {"member": "R–SH → RS* + ½ H₂", "rev-vdW-DF2": -1.21, "r²SCAN+rVV10": -1.33, "optB88-vdW": -1.18, "BEEF-vdW": -1.11}], "agreement": {"margin": 0.3, "all methods": {"on_each_member's_sign": {"agree": 3, "disagree": 0}, "on_each_pair's_order": {"agree": 2, "disagree": 0, "too_close_to_tell": 1}}, "r²SCAN+rVV10 against rev-vdW-DF2": {"on_each_member's_sign": {"agree": 3, "disagree": 0}, "on_each_pair's_order": {"agree": 2, "disagree": 0, "too_close_to_tell": 1}, "mean_difference": -0.13, "mean_absolute_difference_as_percent_of_the_mean_size": 7.7, "mean_absolute_difference_in_changes_between_members_as_percent_of_their_mean_size": 6.7}, "optB88-vdW against rev-vdW-DF2": {"on_each_member's_sign": {"agree": 3, "disagree": 0}, "on_each_pair's_order": {"agree": 2, "disagree": 0, "too_close_to_tell": 1}, "mean_difference": 0.0233, "mean_absolute_difference_as_percent_of_the_mean_size": 1.4, "mean_absolute_difference_in_changes_between_members_as_percent_of_their_mean_size": 1.3}, "BEEF-vdW against rev-vdW-DF2": {"on_each_member's_sign": {"agree": 3, "disagree": 0}, "on_each_pair's_order": {"agree": 2, "disagree": 0, "too_close_to_tell": 1}, "mean_difference": 0.08, "mean_absolute_difference_as_percent_of_the_mean_size": 4.7, "mean_absolute_difference_in_changes_between_members_as_percent_of_their_mean_size": 5.3}}}]}